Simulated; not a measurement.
{"series": "Adsorption of compounds of Ru on aminated monoclinic HfO₂(001), with 3.8 bridging NH₂ and 3.8 bridging OH per nm²", "what_changes": "the ligands", "about": "These values are gathered from the members' own records, and the series may have further members that aren't given here. A pair of members is compared in the methods that have both. The methods disagree on it if two put it in opposite orders, each by more than any stated margin, and it's otherwise too close to tell if one is within that margin. Signs are counted likewise. A percentage is null where the mean size is within the margin. Agreement between methods doesn't show that they're right.", "quantities": [{"quantity": "adsorption energy, in eV", "methods_and_checks": ["Plane-wave PAW DFT, with one adsorbate in a periodic slab's cell. A learned potential proposed the poses, r²SCAN+rVV10 relaxed the best, and the other functionals took its lowest structure, which they relaxed again on metals and left as it was elsewhere, so another form may be lower in them. Each value is for the lowest structure found in which the adsorbate stays whole, counted from the clean slab and the free adsorbate, and is negative for binding. A member that reacted in every start, or in effect in its lowest structure, is missing. Reactions weren't searched for and no barrier was calculated, so a member with no remark on a lower product may be only metastable too. Members can also differ in their cell, as each one's coverage shows, and unlike surfaces in their slab's thickness and in how fully they're ended."], "members": [{"member": "RuO4", "note": "0.9 per nm²; O bonded to the surface's Hf at 2.21 Å, hydrogen-bonded, with 1 Hf–N bond of the slab opened; counted from a metastable form of the clean slab; its class is unchecked against measurements", "r²SCAN+rVV10": -0.94, "rev-vdW-DF2": -0.68, "RPBE-D3": -0.32, "HSE06-D3": -0.57, "ωB97M-V": -0.54}, {"member": "RuCp2", "note": "0.9 per nm²; no bond to the surface; counted from a metastable form of the clean slab; its class is unchecked against measurements", "r²SCAN+rVV10": -0.7, "rev-vdW-DF2": -0.53, "RPBE-D3": -0.7, "HSE06-D3": -0.84, "ωB97M-V": -0.78}, {"member": "Ru(EtCp)2", "note": "0.9 per nm²; no bond to the surface; counted from a metastable form of the clean slab; its class is unchecked against measurements", "r²SCAN+rVV10": -0.95, "rev-vdW-DF2": -0.78, "RPBE-D3": -1.01, "HSE06-D3": -1.15, "ωB97M-V": -1.06}], "agreement": {"margin": 0.05, "all methods": {"on_each_member's_sign": {"agree": 3, "disagree": 0}, "on_each_pair's_order": {"agree": 1, "disagree": 1, "too_close_to_tell": 1}}, "rev-vdW-DF2 against r²SCAN+rVV10": {"on_each_member's_sign": {"agree": 3, "disagree": 0}, "on_each_pair's_order": {"agree": 2, "disagree": 0, "too_close_to_tell": 1}, "mean_difference": 0.2, "mean_absolute_difference_as_percent_of_the_mean_size": 23.2, "mean_absolute_difference_in_changes_between_members_as_percent_of_their_mean_size": 36.0}, "RPBE-D3 against r²SCAN+rVV10": {"on_each_member's_sign": {"agree": 3, "disagree": 0}, "on_each_pair's_order": {"agree": 1, "disagree": 1, "too_close_to_tell": 1}, "mean_difference": 0.187, "mean_absolute_difference_as_percent_of_the_mean_size": 26.3, "mean_absolute_difference_in_changes_between_members_as_percent_of_their_mean_size": 272.0}, "HSE06-D3 against r²SCAN+rVV10": {"on_each_member's_sign": {"agree": 3, "disagree": 0}, "on_each_pair's_order": {"agree": 1, "disagree": 1, "too_close_to_tell": 1}, "mean_difference": 0.01, "mean_absolute_difference_as_percent_of_the_mean_size": 27.4, "mean_absolute_difference_in_changes_between_members_as_percent_of_their_mean_size": 228.0}, "ωB97M-V against r²SCAN+rVV10": {"on_each_member's_sign": {"agree": 3, "disagree": 0}, "on_each_pair's_order": {"agree": 1, "disagree": 1, "too_close_to_tell": 1}, "mean_difference": 0.07, "mean_absolute_difference_as_percent_of_the_mean_size": 22.8, "mean_absolute_difference_in_changes_between_members_as_percent_of_their_mean_size": 204.0}}}]}